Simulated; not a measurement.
{"series": "Pairs of an interstitial O with a defect on a site of Si in silicon, at the charge +2", "what_changes": "the partner", "about": "These values are gathered from the members' own records, and the series may have further members that aren't given here. A pair of members is compared in the methods that have both. The methods disagree on it if two put it in opposite orders, each by more than any stated margin, and it's otherwise too close to tell if one is within that margin. Signs are counted likewise. A percentage is null where the mean size is within the margin. Agreement between methods doesn't show that they're right.", "quantities": [{"quantity": "the relaxation volume with the Fermi level tied to the conduction band's edge, in Å³", "methods_and_checks": ["Plane-wave PAW DFT, from supercells' stresses, with each method on its own lattice. Against measurements, and as a share of their mean size, HSE06 missed the volumes of 12 dopants in Si, Ge, GaAs and diamond by 20% on average, the pressure shifts of 16 levels in Si, Ge, GaAs and InP by 19%, and the traceless dipoles of 6 defects in Si and diamond by 26%, with every clear sign right. Most of those levels' shifts are largely the band's own. No other host was checked, and so no oxide or nitride."], "members": [{"member": "S on a site of Si", "HSE06": 5.3, "DD-r²SCAN": 5.4, "r²SCAN": 5.5}, {"member": "Se on a site of Si", "HSE06": 11.2, "DD-r²SCAN": 11.4, "r²SCAN": 11.5}], "agreement": {"margin": 0.7, "all methods": {"on_each_member's_sign": {"agree": 2, "disagree": 0}, "on_each_pair's_order": {"agree": 1, "disagree": 0}}, "DD-r²SCAN against HSE06": {"on_each_member's_sign": {"agree": 2, "disagree": 0}, "on_each_pair's_order": {"agree": 1, "disagree": 0}, "mean_difference": 0.15, "mean_absolute_difference_as_percent_of_the_mean_size": 1.8, "mean_absolute_difference_in_changes_between_members_as_percent_of_their_mean_size": 1.7}, "r²SCAN against HSE06": {"on_each_member's_sign": {"agree": 2, "disagree": 0}, "on_each_pair's_order": {"agree": 1, "disagree": 0}, "mean_difference": 0.25, "mean_absolute_difference_as_percent_of_the_mean_size": 3.0, "mean_absolute_difference_in_changes_between_members_as_percent_of_their_mean_size": 1.7}}}]}